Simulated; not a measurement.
{"formula": "Hf4AlSn", "space_group": "I422", "property": "plasma frequency and Fermi velocity", "method": {"name": "r²SCAN", "program": "The DFT code and BoltzTraP2 26.3.1", "known_error": "In our tests on 28 metals, its plasma frequencies missed the measured ones by 13% in the median and were mostly too high, most of all in the magnets Fe and FeSn, at 1.7 and 2.6 times the measured."}, "notes": ["BoltzTraP2 interpolated the bands from 405 irreducible k-points. The sums over the Fermi surface are at 300 K, without spin–orbit coupling. The plasma frequency is Drude's, unscreened. All electrons are taken to have one mean free path λ, which isn't calculated. Correlations that make electrons heavier are left out."], "structure": {"cell": {"a": 6.858, "c": 5.391}, "sites": [["Hf", "8j", 0.1505, 0.6505, 0.25], ["Al", "2a", 0, 0, 0], ["Sn", "2b", 0, 0, 0.5]], "relaxed_in": "r²SCAN", "starting_structure": "a guess, made by putting other elements into a known structure and scaling its cell"}, "values": {"plasma_frequency_eV": 3.32, "rms_fermi_velocity_1e5_m_per_s": 3.93, "resistivity_times_mean_free_path_1e-16_ohm_m2": 18.5, "lowest_plasma_frequency_eV": 2.77, "highest_plasma_frequency_eV": 4.22, "resistivity_times_mean_free_path_along_best_axis_1e-16_ohm_m2": 11.5, "resistivity_times_mean_free_path_along_worst_axis_1e-16_ohm_m2": 26.7}, "ground_state": {"method": "r²SCAN", "program": "dft", "energy_above_hull_meV_per_atom": 29, "magnetic_order": "none"}, "notes_on_the_results": {"notes": ["The plasma frequency is 2.77 eV in the ab plane and 4.22 along c, with a root mean square of 3.32. On their own k-mesh, these sums have 0.58 states per eV and atom at the Fermi level.", "The resistivity times λ is 26.7 × 10⁻¹⁶ Ω m² in the ab plane and 11.5 along c, with a harmonic mean of 18.5."]}, "run_times": {"this_property": ["r²SCAN single point with band energies, 2 runs (6 atoms, 320 k-points): 18 s (bands at 75 k-points) and 30 s (bands at 163 k-points) on 4 vCPUs (AMD EPYC).", "r²SCAN single point with band energies, 3 runs (6 atoms, 320 k-points): from 13 s (bands at 320 k-points) to 16 s (bands at 405 k-points) on 16 vCPUs (AMD EPYC), summing to 45 s.", "BoltzTraP2, band interpolation and Boltzmann transport, 3 runs (6 atoms, 5 bands): from 3 s (75 irreducible k-points) to 6 s (405 irreducible k-points) on 4 vCPUs (AMD EPYC), summing to 12 s.", "Together these used 16 vCPU-minutes."]}}